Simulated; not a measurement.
{"series": "Thermal ALD from Ti(CH3)2Cp2 and SiH3N(CH3)2", "what_changes": "the film or its face", "about": "These values are gathered from the members' own records, and the series may have further members that aren't given here. A pair of members is compared in the methods that have both. The methods disagree on it if two put it in opposite orders, each by more than any stated margin, and it's otherwise too close to tell if one is within that margin. Signs are counted likewise. A percentage is null where the mean size is within the margin. Agreement between methods doesn't show that they're right.", "quantities": [{"quantity": "the lowest temperature at which one dose of the precursor by itself leaves a C atom a nm² in broken ligands, in K", "methods_and_checks": ["Our own mean-field simulations of thermal ALD on one face of the film, every 25 °C from 50 to 650 °C, with rate constants from plane-wave DFT: rev-vdW-DF2's structures and vibrations, and each functional's single points. Doses are 10 Pa of the precursor for 2 s and 100 Pa of each co-reactant for 10 s. optB88-vdW is close kin to rev-vdW-DF2, and RPBE has no dispersion, which can give a molecule a false barrier to landing. The model has only the film's own surface and buries free carbon only where a quantity says so, so it can miss the decomposition that ends a real window. It assumes that by-products never return, so that an uphill cycle can run, that a dose of Si or B limits itself, and that just one layer of a compound film can react in a cycle, and mixes freely. It also assumes that H and a co-reactant's own species don't crowd the precursor's, though in DFT's layers they do. Many windows rest on that, so a note gives rev-vdW-DF2's value with shared crowding where it differs. Each cycle has its own list of steps, whose choice can change a carbon-bearing precursor's growth hundreds of times, and decide whether there is any. A full layer can jam, since a step's products need their whole size in it, which can give a false lack of growth. Growth can be very sensitive to those sizes: making one residue 7% smaller cut one cycle's a hundredfold, and giving fragments that differ only in H their own sizes, in place of one, moved some onsets by over 200 K, in several functionals alike. Growth counts as the film's where it's near its composition, the precursor doesn't go on depositing with its residues, and no one foreign solid stays favoured, with over one atom a nm² of its foreign elements on the face, through all the doses (in unlimited growth, the precursor's) of the last cycle, or of most of the last ones where they swing. One usually is after some dose, so a real film may be impure. Growth doesn't count as self-limited where a longer dose of the precursor, or of a co-reactant with Al or Zn, was found to raise the deposit steeply, to several layers. All four functionals put every checked deposition from a halide, a carbonyl or RuO4 too far uphill, by about half of its enthalpy's mean size, so a lack of growth, or etching, may be false even where they agree. This model missed our pass mark against published processes (70% of each outcome right, and temperatures within 50 K, better than guessing their median and 75% in order). So did an earlier version, whose cases guided its changes. It ran at its own doses, on flat faces, and is fitted to no case, but wasn't built blind to any. Growth counted, self-limited or not, at any temperature that the paper tried, unless one foreign solid stayed favoured. The figures are rev-vdW-DF2's. Its new cases are too few for a pass. Of 6 processes that grew the metal, it grew it in 3, but all of those are just old cases with one more dose. In 6 that grew an oxide or a nitride, it grew no metal, but nothing else either. For 7 precursors, its temperatures of decomposition were a mean 219 K from the published ones (42% of the absolute temperature; +162 K with its sign), or 120 K (23%; +40 K) if their carbon can become graphite, against 85 K for guessing their median. Many of the published ones are only upper bounds, and one is disputed. On the old cases, which are no test of the changes, it grew the metal in 19 of the 24 that did (RPBE in 4, and rev-vdW-DF2 in 2 if every adsorbate crowds every other), and wrongly in 3 of the 11 that didn't. It was off by 78 K (16%; +58 K) in 18 lowest reported temperatures of growth, against 47 K for guessing, and by 267 K (50%; +255 K) in 8 of decomposition, or 126 K (24%; +37 K) with graphite, against 86 K. Temperatures outside 50 to 650 °C count as those ends, and without graphite 9 of the 15 precursors didn't decompose below 650 °C. Most of the processes that grew the metal burn the ligands of Ru, Rh or Ir, and none confirms the model's growth from a chloride, or of a silicide or an aluminide. The model also missed our pass mark on published processes for Co, Cu, Ni, Pt, W and four nitrides, with no silicide or aluminide among them. They were listed beforehand, but the model was then changed after runs on closely related cycles, and a few weren't calculated. In rev-vdW-DF2 it grew the metal in 13 of 15 that did (7 if every adsorbate crowds every other, and 4 in RPBE), though two of those were only a Cu precursor's own decomposition. The count stayed at 13 until more of nitrogen's steps were added, which made it 14, but that came after these results had been seen, so the gain is no test. It grew the metal in just 2 of 12 more that had been set aside as poorer tests. It grew a conducting nitride in 2 of 10 that did, and only from 450 °C. Of 28 that gave an oxide, another nitride or nothing, it wrongly grew the conductor in 11 (4 with that crowding), and nothing in 14. With O₂ or O₃ as the only co-reactant, all 12 processes of Co, Cu, Ni and W really gave oxides, but it gave the metal in 7. It was off by a mean 122 K (23% of the absolute temperature; +89 K with its sign) in 11 lowest reported temperatures of growth, most of all on the nitrides, against 79 K for guessing their median. In 11 temperatures of decomposition, many only bounds and none on Cu or Ni, it was off by 264 K (51%; +264 K), or 135 K (26%; +84 K) with graphite, against 66 K. Those figures count as 650 °C the 2 that didn't grow below that, and the 7 that didn't decompose (1 with graphite)."], "members": [{"member": "C49-TiSi₂(021)", "note": "None up to 923 K in RPBE. Perhaps lower in rev-vdW-DF2, r²SCAN+rVV10 and optB88-vdW. The precursor's carbon has no sink in the model's main runs, so any that stays shuts the face, and limits the growth by assumption. A lack of deposition by the precursor alone, or a window's upper end, is therefore no sign that it's stable. In the other limit, if its carbon can also become graphite with no barrier, which may be too easy, the precursor alone first goes on depositing at 500 °C in rev-vdW-DF2. Only bare C atoms and chains become graphite, so any other fragments can jam the face, and delay that by over 100 K.", "rev-vdW-DF2": 323.0, "r²SCAN+rVV10": 323.0, "optB88-vdW": 323.0}, {"member": "C54-TiSi₂(111)", "note": "None up to 923 K in RPBE. Perhaps lower in rev-vdW-DF2, r²SCAN+rVV10 and optB88-vdW. The precursor's carbon has no sink in the model's main runs, so any that stays shuts the face, and limits the growth by assumption. A lack of deposition by the precursor alone, or a window's upper end, is therefore no sign that it's stable. In the other limit, if its carbon can also become graphite with no barrier, which may be too easy, the precursor alone first goes on depositing at 475 °C in rev-vdW-DF2. Only bare C atoms and chains become graphite, so any other fragments can jam the face, and delay that by over 100 K.", "rev-vdW-DF2": 323.0, "r²SCAN+rVV10": 323.0, "optB88-vdW": 323.0}, {"member": "C54-TiSi₂(131)", "note": "Perhaps lower in rev-vdW-DF2, r²SCAN+rVV10, optB88-vdW and RPBE. The precursor's carbon has no sink in the model's main runs, so any that stays shuts the face, and limits the growth by assumption. A lack of deposition by the precursor alone, or a window's upper end, is therefore no sign that it's stable. In the other limit, if its carbon can also become graphite with no barrier, which may be too easy, the precursor alone first goes on depositing at 375 °C in rev-vdW-DF2. Only bare C atoms and chains become graphite, so any other fragments can jam the face, and delay that by over 100 K.", "rev-vdW-DF2": 323.0, "r²SCAN+rVV10": 323.0, "optB88-vdW": 323.0, "RPBE": 323.0}, {"member": "TiSi(210)", "note": "None up to 923 K in RPBE. Perhaps lower in rev-vdW-DF2. With shared crowding, 373 K. Any metal from the precursor by itself grows at this compound face's rates, though it would soon cover the face, so such growth may be false. The precursor's carbon has no sink in the model's main runs, so any that stays shuts the face, and limits the growth by assumption. A lack of deposition by the precursor alone, or a window's upper end, is therefore no sign that it's stable. In the other limit, if its carbon can also become graphite with no barrier, which may be too easy, the precursor alone first goes on depositing at 325 °C in rev-vdW-DF2. Only bare C atoms and chains become graphite, so any other fragments can jam the face, and delay that by over 100 K.", "rev-vdW-DF2": 323.0, "r²SCAN+rVV10": 373.0, "optB88-vdW": 348.0}, {"member": "Ti₅Si₃(0001)", "note": "None up to 923 K in RPBE. Perhaps lower in rev-vdW-DF2, r²SCAN+rVV10 and optB88-vdW. With shared crowding, 348 K. The precursor's carbon has no sink in the model's main runs, so any that stays shuts the face, and limits the growth by assumption. A lack of deposition by the precursor alone, or a window's upper end, is therefore no sign that it's stable. In the other limit, if its carbon can also become graphite with no barrier, which may be too easy, the precursor alone still stops up to 650 °C in rev-vdW-DF2. Other residues, or fragments that don't reach bare C, can still shut the face, so that is no sign of stability either.", "rev-vdW-DF2": 323.0, "r²SCAN+rVV10": 323.0, "optB88-vdW": 323.0}], "agreement": {"margin": 25.0, "all methods but RPBE": {"on_each_member's_sign": {"agree": 5, "disagree": 0}, "on_each_pair's_order": {"agree": 0, "disagree": 0, "too_close_to_tell": 10}}, "all methods": {"on_each_member's_sign": {"agree": 5, "disagree": 0}, "on_each_pair's_order": {"agree": 0, "disagree": 0, "too_close_to_tell": 10}}, "r²SCAN+rVV10 against rev-vdW-DF2": {"on_each_member's_sign": {"agree": 5, "disagree": 0}, "on_each_pair's_order": {"agree": 0, "disagree": 0, "too_close_to_tell": 10}, "mean_difference": 10.0, "mean_absolute_difference_as_percent_of_the_mean_size": 3.1, "mean_absolute_difference_in_changes_between_members_as_percent_of_their_mean_size": null}, "optB88-vdW against rev-vdW-DF2": {"on_each_member's_sign": {"agree": 5, "disagree": 0}, "on_each_pair's_order": {"agree": 0, "disagree": 0, "too_close_to_tell": 10}, "mean_difference": 5.0, "mean_absolute_difference_as_percent_of_the_mean_size": 1.5, "mean_absolute_difference_in_changes_between_members_as_percent_of_their_mean_size": null}}}, {"quantity": "the lowest temperature at which the precursor by itself goes on depositing if its carbon can also become graphite with no barrier, in K", "methods_and_checks": ["Our own mean-field simulations of thermal ALD on one face of the film, every 25 °C from 50 to 650 °C, with rate constants from plane-wave DFT: rev-vdW-DF2's structures and vibrations, and each functional's single points. Doses are 10 Pa of the precursor for 2 s and 100 Pa of each co-reactant for 10 s. optB88-vdW is close kin to rev-vdW-DF2, and RPBE has no dispersion, which can give a molecule a false barrier to landing. The model has only the film's own surface and buries free carbon only where a quantity says so, so it can miss the decomposition that ends a real window. It assumes that by-products never return, so that an uphill cycle can run, that a dose of Si or B limits itself, and that just one layer of a compound film can react in a cycle, and mixes freely. It also assumes that H and a co-reactant's own species don't crowd the precursor's, though in DFT's layers they do. Many windows rest on that, so a note gives rev-vdW-DF2's value with shared crowding where it differs. Each cycle has its own list of steps, whose choice can change a carbon-bearing precursor's growth hundreds of times, and decide whether there is any. A full layer can jam, since a step's products need their whole size in it, which can give a false lack of growth. Growth can be very sensitive to those sizes: making one residue 7% smaller cut one cycle's a hundredfold, and giving fragments that differ only in H their own sizes, in place of one, moved some onsets by over 200 K, in several functionals alike. Growth counts as the film's where it's near its composition, the precursor doesn't go on depositing with its residues, and no one foreign solid stays favoured, with over one atom a nm² of its foreign elements on the face, through all the doses (in unlimited growth, the precursor's) of the last cycle, or of most of the last ones where they swing. One usually is after some dose, so a real film may be impure. Growth doesn't count as self-limited where a longer dose of the precursor, or of a co-reactant with Al or Zn, was found to raise the deposit steeply, to several layers. All four functionals put every checked deposition from a halide, a carbonyl or RuO4 too far uphill, by about half of its enthalpy's mean size, so a lack of growth, or etching, may be false even where they agree. This model missed our pass mark against published processes (70% of each outcome right, and temperatures within 50 K, better than guessing their median and 75% in order). So did an earlier version, whose cases guided its changes. It ran at its own doses, on flat faces, and is fitted to no case, but wasn't built blind to any. Growth counted, self-limited or not, at any temperature that the paper tried, unless one foreign solid stayed favoured. The figures are rev-vdW-DF2's. Its new cases are too few for a pass. Of 6 processes that grew the metal, it grew it in 3, but all of those are just old cases with one more dose. In 6 that grew an oxide or a nitride, it grew no metal, but nothing else either. For 7 precursors, its temperatures of decomposition were a mean 219 K from the published ones (42% of the absolute temperature; +162 K with its sign), or 120 K (23%; +40 K) if their carbon can become graphite, against 85 K for guessing their median. Many of the published ones are only upper bounds, and one is disputed. On the old cases, which are no test of the changes, it grew the metal in 19 of the 24 that did (RPBE in 4, and rev-vdW-DF2 in 2 if every adsorbate crowds every other), and wrongly in 3 of the 11 that didn't. It was off by 78 K (16%; +58 K) in 18 lowest reported temperatures of growth, against 47 K for guessing, and by 267 K (50%; +255 K) in 8 of decomposition, or 126 K (24%; +37 K) with graphite, against 86 K. Temperatures outside 50 to 650 °C count as those ends, and without graphite 9 of the 15 precursors didn't decompose below 650 °C. Most of the processes that grew the metal burn the ligands of Ru, Rh or Ir, and none confirms the model's growth from a chloride, or of a silicide or an aluminide. The model also missed our pass mark on published processes for Co, Cu, Ni, Pt, W and four nitrides, with no silicide or aluminide among them. They were listed beforehand, but the model was then changed after runs on closely related cycles, and a few weren't calculated. In rev-vdW-DF2 it grew the metal in 13 of 15 that did (7 if every adsorbate crowds every other, and 4 in RPBE), though two of those were only a Cu precursor's own decomposition. The count stayed at 13 until more of nitrogen's steps were added, which made it 14, but that came after these results had been seen, so the gain is no test. It grew the metal in just 2 of 12 more that had been set aside as poorer tests. It grew a conducting nitride in 2 of 10 that did, and only from 450 °C. Of 28 that gave an oxide, another nitride or nothing, it wrongly grew the conductor in 11 (4 with that crowding), and nothing in 14. With O₂ or O₃ as the only co-reactant, all 12 processes of Co, Cu, Ni and W really gave oxides, but it gave the metal in 7. It was off by a mean 122 K (23% of the absolute temperature; +89 K with its sign) in 11 lowest reported temperatures of growth, most of all on the nitrides, against 79 K for guessing their median. In 11 temperatures of decomposition, many only bounds and none on Cu or Ni, it was off by 264 K (51%; +264 K), or 135 K (26%; +84 K) with graphite, against 66 K. Those figures count as 650 °C the 2 that didn't grow below that, and the 7 that didn't decompose (1 with graphite)."], "members": [{"member": "C49-TiSi₂(021)", "note": "No temperature can be given in RPBE. With shared crowding, none. The precursor's carbon has no sink in the model's main runs, so any that stays shuts the face, and limits the growth by assumption. A lack of deposition by the precursor alone, or a window's upper end, is therefore no sign that it's stable. In the other limit, if its carbon can also become graphite with no barrier, which may be too easy, the precursor alone first goes on depositing at 500 °C in rev-vdW-DF2. Only bare C atoms and chains become graphite, so any other fragments can jam the face, and delay that by over 100 K.", "rev-vdW-DF2": 773.0, "r²SCAN+rVV10": 798.0, "optB88-vdW": 748.0}, {"member": "C54-TiSi₂(111)", "note": "No temperature can be given in RPBE. The precursor's carbon has no sink in the model's main runs, so any that stays shuts the face, and limits the growth by assumption. A lack of deposition by the precursor alone, or a window's upper end, is therefore no sign that it's stable. In the other limit, if its carbon can also become graphite with no barrier, which may be too easy, the precursor alone first goes on depositing at 475 °C in rev-vdW-DF2. Only bare C atoms and chains become graphite, so any other fragments can jam the face, and delay that by over 100 K.", "rev-vdW-DF2": 748.0, "r²SCAN+rVV10": 748.0, "optB88-vdW": 723.0}, {"member": "C54-TiSi₂(131)", "note": "The precursor's carbon has no sink in the model's main runs, so any that stays shuts the face, and limits the growth by assumption. A lack of deposition by the precursor alone, or a window's upper end, is therefore no sign that it's stable. In the other limit, if its carbon can also become graphite with no barrier, which may be too easy, the precursor alone first goes on depositing at 375 °C in rev-vdW-DF2. Only bare C atoms and chains become graphite, so any other fragments can jam the face, and delay that by over 100 K.", "rev-vdW-DF2": 648.0, "r²SCAN+rVV10": 673.0, "optB88-vdW": 623.0, "RPBE": 773.0}, {"member": "TiSi(210)", "note": "No temperature can be given in RPBE. Any metal from the precursor by itself grows at this compound face's rates, though it would soon cover the face, so such growth may be false. The precursor's carbon has no sink in the model's main runs, so any that stays shuts the face, and limits the growth by assumption. A lack of deposition by the precursor alone, or a window's upper end, is therefore no sign that it's stable. In the other limit, if its carbon can also become graphite with no barrier, which may be too easy, the precursor alone first goes on depositing at 325 °C in rev-vdW-DF2. Only bare C atoms and chains become graphite, so any other fragments can jam the face, and delay that by over 100 K.", "rev-vdW-DF2": 598.0, "r²SCAN+rVV10": 623.0, "optB88-vdW": 598.0}, {"member": "Ti₅Si₃(0001)", "note": "No temperature can be given in rev-vdW-DF2, r²SCAN+rVV10, optB88-vdW and RPBE. The precursor's carbon has no sink in the model's main runs, so any that stays shuts the face, and limits the growth by assumption. A lack of deposition by the precursor alone, or a window's upper end, is therefore no sign that it's stable. In the other limit, if its carbon can also become graphite with no barrier, which may be too easy, the precursor alone still stops up to 650 °C in rev-vdW-DF2. Other residues, or fragments that don't reach bare C, can still shut the face, so that is no sign of stability either."}], "agreement": {"margin": 25.0, "all methods but RPBE": {"on_each_member's_sign": {"agree": 4, "disagree": 0}, "on_each_pair's_order": {"agree": 4, "disagree": 0, "too_close_to_tell": 2}}, "all methods": {"on_each_member's_sign": {"agree": 4, "disagree": 0}, "on_each_pair's_order": {"agree": 4, "disagree": 0, "too_close_to_tell": 2}}, "r²SCAN+rVV10 against rev-vdW-DF2": {"on_each_member's_sign": {"agree": 4, "disagree": 0}, "on_each_pair's_order": {"agree": 5, "disagree": 0, "too_close_to_tell": 1}, "mean_difference": 18.8, "mean_absolute_difference_as_percent_of_the_mean_size": 2.7, "mean_absolute_difference_in_changes_between_members_as_percent_of_their_mean_size": 12.0}, "optB88-vdW against rev-vdW-DF2": {"on_each_member's_sign": {"agree": 4, "disagree": 0}, "on_each_pair's_order": {"agree": 4, "disagree": 0, "too_close_to_tell": 2}, "mean_difference": -18.8, "mean_absolute_difference_as_percent_of_the_mean_size": 2.7, "mean_absolute_difference_in_changes_between_members_as_percent_of_their_mean_size": 12.0}}}, {"quantity": "the width of the film's window of self-limited growth up to 400 °C, in K (25 for each temperature in it)", "methods_and_checks": ["Our own mean-field simulations of thermal ALD on one face of the film, every 25 °C from 50 to 650 °C, with rate constants from plane-wave DFT: rev-vdW-DF2's structures and vibrations, and each functional's single points. Doses are 10 Pa of the precursor for 2 s and 100 Pa of each co-reactant for 10 s. optB88-vdW is close kin to rev-vdW-DF2, and RPBE has no dispersion, which can give a molecule a false barrier to landing. The model has only the film's own surface and buries free carbon only where a quantity says so, so it can miss the decomposition that ends a real window. It assumes that by-products never return, so that an uphill cycle can run, that a dose of Si or B limits itself, and that just one layer of a compound film can react in a cycle, and mixes freely. It also assumes that H and a co-reactant's own species don't crowd the precursor's, though in DFT's layers they do. Many windows rest on that, so a note gives rev-vdW-DF2's value with shared crowding where it differs. Each cycle has its own list of steps, whose choice can change a carbon-bearing precursor's growth hundreds of times, and decide whether there is any. A full layer can jam, since a step's products need their whole size in it, which can give a false lack of growth. Growth can be very sensitive to those sizes: making one residue 7% smaller cut one cycle's a hundredfold, and giving fragments that differ only in H their own sizes, in place of one, moved some onsets by over 200 K, in several functionals alike. Growth counts as the film's where it's near its composition, the precursor doesn't go on depositing with its residues, and no one foreign solid stays favoured, with over one atom a nm² of its foreign elements on the face, through all the doses (in unlimited growth, the precursor's) of the last cycle, or of most of the last ones where they swing. One usually is after some dose, so a real film may be impure. Growth doesn't count as self-limited where a longer dose of the precursor, or of a co-reactant with Al or Zn, was found to raise the deposit steeply, to several layers. All four functionals put every checked deposition from a halide, a carbonyl or RuO4 too far uphill, by about half of its enthalpy's mean size, so a lack of growth, or etching, may be false even where they agree. This model missed our pass mark against published processes (70% of each outcome right, and temperatures within 50 K, better than guessing their median and 75% in order). So did an earlier version, whose cases guided its changes. It ran at its own doses, on flat faces, and is fitted to no case, but wasn't built blind to any. Growth counted, self-limited or not, at any temperature that the paper tried, unless one foreign solid stayed favoured. The figures are rev-vdW-DF2's. Its new cases are too few for a pass. Of 6 processes that grew the metal, it grew it in 3, but all of those are just old cases with one more dose. In 6 that grew an oxide or a nitride, it grew no metal, but nothing else either. For 7 precursors, its temperatures of decomposition were a mean 219 K from the published ones (42% of the absolute temperature; +162 K with its sign), or 120 K (23%; +40 K) if their carbon can become graphite, against 85 K for guessing their median. Many of the published ones are only upper bounds, and one is disputed. On the old cases, which are no test of the changes, it grew the metal in 19 of the 24 that did (RPBE in 4, and rev-vdW-DF2 in 2 if every adsorbate crowds every other), and wrongly in 3 of the 11 that didn't. It was off by 78 K (16%; +58 K) in 18 lowest reported temperatures of growth, against 47 K for guessing, and by 267 K (50%; +255 K) in 8 of decomposition, or 126 K (24%; +37 K) with graphite, against 86 K. Temperatures outside 50 to 650 °C count as those ends, and without graphite 9 of the 15 precursors didn't decompose below 650 °C. Most of the processes that grew the metal burn the ligands of Ru, Rh or Ir, and none confirms the model's growth from a chloride, or of a silicide or an aluminide. The model also missed our pass mark on published processes for Co, Cu, Ni, Pt, W and four nitrides, with no silicide or aluminide among them. They were listed beforehand, but the model was then changed after runs on closely related cycles, and a few weren't calculated. In rev-vdW-DF2 it grew the metal in 13 of 15 that did (7 if every adsorbate crowds every other, and 4 in RPBE), though two of those were only a Cu precursor's own decomposition. The count stayed at 13 until more of nitrogen's steps were added, which made it 14, but that came after these results had been seen, so the gain is no test. It grew the metal in just 2 of 12 more that had been set aside as poorer tests. It grew a conducting nitride in 2 of 10 that did, and only from 450 °C. Of 28 that gave an oxide, another nitride or nothing, it wrongly grew the conductor in 11 (4 with that crowding), and nothing in 14. With O₂ or O₃ as the only co-reactant, all 12 processes of Co, Cu, Ni and W really gave oxides, but it gave the metal in 7. It was off by a mean 122 K (23% of the absolute temperature; +89 K with its sign) in 11 lowest reported temperatures of growth, most of all on the nitrides, against 79 K for guessing their median. In 11 temperatures of decomposition, many only bounds and none on Cu or Ni, it was off by 264 K (51%; +264 K), or 135 K (26%; +84 K) with graphite, against 66 K. Those figures count as 650 °C the 2 that didn't grow below that, and the 7 that didn't decompose (1 with graphite)."], "members": [{"member": "C49-TiSi₂(021)", "note": "The precursor's carbon has no sink in the model's main runs, so any that stays shuts the face, and limits the growth by assumption. A lack of deposition by the precursor alone, or a window's upper end, is therefore no sign that it's stable. In the other limit, if its carbon can also become graphite with no barrier, which may be too easy, the precursor alone first goes on depositing at 500 °C in rev-vdW-DF2. Only bare C atoms and chains become graphite, so any other fragments can jam the face, and delay that by over 100 K.", "rev-vdW-DF2": 0.0, "r²SCAN+rVV10": 0.0, "optB88-vdW": 0.0, "RPBE": 0.0}, {"member": "C54-TiSi₂(111)", "note": "The precursor's carbon has no sink in the model's main runs, so any that stays shuts the face, and limits the growth by assumption. A lack of deposition by the precursor alone, or a window's upper end, is therefore no sign that it's stable. In the other limit, if its carbon can also become graphite with no barrier, which may be too easy, the precursor alone first goes on depositing at 475 °C in rev-vdW-DF2. Only bare C atoms and chains become graphite, so any other fragments can jam the face, and delay that by over 100 K. Near or below the simulated amounts of Si*, DFT's layers rebuild the face or react, so their saturation is unsure, and a real face may go on reacting.", "rev-vdW-DF2": 0.0, "r²SCAN+rVV10": 0.0, "optB88-vdW": 0.0, "RPBE": 0.0}, {"member": "C54-TiSi₂(131)", "note": "The precursor's carbon has no sink in the model's main runs, so any that stays shuts the face, and limits the growth by assumption. A lack of deposition by the precursor alone, or a window's upper end, is therefore no sign that it's stable. In the other limit, if its carbon can also become graphite with no barrier, which may be too easy, the precursor alone first goes on depositing at 375 °C in rev-vdW-DF2. Only bare C atoms and chains become graphite, so any other fragments can jam the face, and delay that by over 100 K. Near or below the simulated amounts of Si*, DFT's layers rebuild the face or react, so their saturation is unsure, and a real face may go on reacting.", "rev-vdW-DF2": 0.0, "r²SCAN+rVV10": 0.0, "optB88-vdW": 0.0, "RPBE": 0.0}, {"member": "TiSi(210)", "note": "Any metal from the precursor by itself grows at this compound face's rates, though it would soon cover the face, so such growth may be false. The precursor's carbon has no sink in the model's main runs, so any that stays shuts the face, and limits the growth by assumption. A lack of deposition by the precursor alone, or a window's upper end, is therefore no sign that it's stable. In the other limit, if its carbon can also become graphite with no barrier, which may be too easy, the precursor alone first goes on depositing at 325 °C in rev-vdW-DF2. Only bare C atoms and chains become graphite, so any other fragments can jam the face, and delay that by over 100 K.", "rev-vdW-DF2": 0.0, "r²SCAN+rVV10": 0.0, "optB88-vdW": 0.0, "RPBE": 0.0}, {"member": "Ti₅Si₃(0001)", "note": "The precursor's carbon has no sink in the model's main runs, so any that stays shuts the face, and limits the growth by assumption. A lack of deposition by the precursor alone, or a window's upper end, is therefore no sign that it's stable. In the other limit, if its carbon can also become graphite with no barrier, which may be too easy, the precursor alone still stops up to 650 °C in rev-vdW-DF2. Other residues, or fragments that don't reach bare C, can still shut the face, so that is no sign of stability either.", "rev-vdW-DF2": 0.0, "r²SCAN+rVV10": 0.0, "optB88-vdW": 0.0, "RPBE": 0.0}], "agreement": {"margin": 25.0, "all methods but RPBE": {"on_each_member's_sign": {"agree": 0, "disagree": 0, "too_close_to_tell": 5}, "on_each_pair's_order": {"agree": 0, "disagree": 0, "too_close_to_tell": 10}}, "all methods": {"on_each_member's_sign": {"agree": 0, "disagree": 0, "too_close_to_tell": 5}, "on_each_pair's_order": {"agree": 0, "disagree": 0, "too_close_to_tell": 10}}, "r²SCAN+rVV10 against rev-vdW-DF2": {"on_each_member's_sign": {"agree": 0, "disagree": 0, "too_close_to_tell": 5}, "on_each_pair's_order": {"agree": 0, "disagree": 0, "too_close_to_tell": 10}, "mean_difference": 0.0, "mean_absolute_difference_as_percent_of_the_mean_size": null, "mean_absolute_difference_in_changes_between_members_as_percent_of_their_mean_size": null}, "optB88-vdW against rev-vdW-DF2": {"on_each_member's_sign": {"agree": 0, "disagree": 0, "too_close_to_tell": 5}, "on_each_pair's_order": {"agree": 0, "disagree": 0, "too_close_to_tell": 10}, "mean_difference": 0.0, "mean_absolute_difference_as_percent_of_the_mean_size": null, "mean_absolute_difference_in_changes_between_members_as_percent_of_their_mean_size": null}, "RPBE against rev-vdW-DF2": {"on_each_member's_sign": {"agree": 0, "disagree": 0, "too_close_to_tell": 5}, "on_each_pair's_order": {"agree": 0, "disagree": 0, "too_close_to_tell": 10}, "mean_difference": 0.0, "mean_absolute_difference_as_percent_of_the_mean_size": null, "mean_absolute_difference_in_changes_between_members_as_percent_of_their_mean_size": null}}}]}